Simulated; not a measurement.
{"formula": "Sr4GaTaO8", "space_group": "Cmmm", "property": "elastic stiffness", "method": {"name": "r²SCAN, from the stresses under strains of about 1% with the atoms relaxed, at 0 K", "program": "dft", "known_error": "In our tests of r²SCAN on semiconductors and insulators without moments, the bulk modulus was typically 6% from the measured one (167 crystals), and the shear modulus 4%, mostly too high (57)."}, "notes": ["The constants are the independent ones, in Voigt's notation, with x along a and y in the plane of a and b.", "The first three moduli are a polycrystal's, as Hill's means of Reuss's and Voigt's bounds, and they give the sound speeds and the Debye temperature. The hydrostatic bulk modulus is a single crystal's, in the limit of zero pressure. The minimum conductivity is Cahill's estimate of what vibrations alone would carry in the same solid fully disordered, at high temperature, and isn't the crystal's.", "An elastically stable crystal can still have unstable vibrations.", "The values leave out spin–orbit coupling.", "The remaining notes are on the crystal's structure and ground state.", "In a wide-gap oxide of Ti, V, Nb, Ta, Mo or W, the gap in r²SCAN is typically 0 to 15% below the measured edge of absorption, by our tests."], "values": {"bulk_modulus_GPa": 133, "shear_modulus_GPa": 72.5, "young_modulus_GPa": 184, "poisson_ratio": 0.27, "elastically_stable": true, "elastic_constants_GPa": {"C11": 226, "C12": 93.3, "C13": 69.4, "C22": 244, "C23": 91.7, "C33": 225, "C44": 68.5, "C55": 78.1, "C66": 69.7}, "density_g_per_cm3": 6.21, "hydrostatic_bulk_modulus_GPa": 133, "bulk_modulus_bounds_GPa": [133, 134], "shear_modulus_bounds_GPa": [72.3, 72.6], "universal_anisotropy_index": 0.03, "bulk_over_shear_modulus": 1.84, "young_moduli_along_x_y_z_GPa": [184, 186, 185], "linear_compressibilities_along_x_y_z_per_TPa": [2.75, 2.0, 2.77], "longitudinal_sound_speed_km_per_s": 6.09, "transverse_sound_speed_km_per_s": 3.42, "mean_sound_speed_km_per_s": 3.8, "debye_temperature_K": 470, "minimum_lattice_thermal_conductivity_W_per_m_K": 1.2}, "structure": {"cell": {"a": 5.564, "b": 12.619, "c": 5.555}, "sites": [["Sr", "4i", 0, 0.3515, 0], ["Sr", "4j", 0, 0.1446, 0.5], ["Ga", "2a", 0, 0, 0], ["Ta", "2c", 0.5, 0, 0.5], ["O", "4i", 0, 0.1589, 0], ["O", "4j", 0, 0.34, 0.5], ["O", "8o", 0.2508, 0, 0.2518]], "relaxed_in": "r²SCAN", "starting_structure": "a guess, made by putting other elements into another crystal's structure, and relaxing or resizing it with learned potentials"}, "ground_state": {"method": "r²SCAN", "program": "dft", "energy_above_hull_meV_per_atom": 0, "magnetic_order": "none"}, "run_times": {"this_property": ["r²SCAN relaxation in a fixed cell for the elastic constants, 7 runs (14 atoms, 120 k-points): from 7 s (1 step) to 18 s (5 steps) on 16 vCPUs (AMD EPYC), summing to 1.7 min."]}}